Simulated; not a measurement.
{"formula": "Y2RuSn2", "space_group": "C2/m", "property": "plasma frequency and Fermi velocity", "method": {"name": "r²SCAN", "program": "The DFT code and BoltzTraP2 26.3.1", "known_error": "In our tests on 28 metals, its plasma frequencies missed the measured ones by 13% in the median and were mostly too high, most of all in the magnets Fe and FeSn, at 1.7 and 2.6 times the measured."}, "notes": ["BoltzTraP2 interpolated the bands from 707 irreducible k-points. The sums over the Fermi surface are at 300 K, without spin–orbit coupling. The plasma frequency is Drude's, unscreened. All electrons are taken to have one mean free path λ, which isn't calculated. Correlations that make electrons heavier are left out."], "caution": "The crystal's structure or ground state is in some doubt; see the notes after the results.", "values": {"plasma_frequency_eV": 2.73, "rms_fermi_velocity_1e5_m_per_s": 3.98, "resistivity_times_mean_free_path_1e-16_ohm_m2": 29.3, "lowest_plasma_frequency_eV": 1.65, "highest_plasma_frequency_eV": 3.9, "resistivity_times_mean_free_path_along_best_axis_1e-16_ohm_m2": 15.9, "resistivity_times_mean_free_path_along_worst_axis_1e-16_ohm_m2": 61.6}, "structure": {"cell": {"a": 11.004, "b": 4.435, "c": 10.976, "beta": 115.44}, "sites": [["Y", "4i", -0.0008, 0, 0.3308], ["Y", "4i", 0.1861, 0, 0.1267], ["Ru", "4i", 0.2806, 0, 0.6695], ["Sn", "4i", 0.3426, 0, 0.4477], ["Sn", "4i", 0.4716, 0, 0.1174]], "relaxed_in": "r²SCAN", "starting_structure": "a guess, made by putting other elements into another crystal's structure, and relaxing or resizing it with learned potentials"}, "ground_state": {"method": "r²SCAN", "program": "dft", "energy_above_hull_meV_per_atom": 15, "magnetic_order": "none"}, "notes_on_the_results": {"notes": ["The plasma frequency is 3.90 eV along b, 2.09 along a and 1.65 normal to the ab plane, with a root mean square of 2.73. On their own k-mesh, these sums have 0.44 states per eV and atom at the Fermi level.", "The resistivity times λ is 15.9 × 10⁻¹⁶ Ω m² along b, 42.9 at 7° from a and 61.6 at 7° from the normal to the ab plane, with a harmonic mean of 29.3.", "The remaining notes are on the crystal's structure and ground state.", "The crystal's relaxation moved far from the starting structure.", "Learned potentials relaxed some other structures of this formula and put them higher, and DFT didn't calculate them, so one may still be lower."]}, "run_times": {"this_property": ["r²SCAN single point with band energies, 5 runs (10 atoms, 240 k-points): from 15 s (bands at 112 k-points) to 25 s (bands at 707 k-points) on 16 vCPUs (AMD EPYC), summing to 1.8 min.", "BoltzTraP2, band interpolation and Boltzmann transport, 3 runs (10 atoms, 7 bands): from 3 s (112 irreducible k-points) to 6 s (707 irreducible k-points) on 4 vCPUs (AMD EPYC), summing to 13 s.", "Together these used 29 vCPU-minutes."]}}